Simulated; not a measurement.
{"series": "Ordered monolayers: R = octadecyl; Si(111), with one H on each top Si atom; 3.91 molecules per nm²", "what_changes": "the head", "about": "These values are gathered from the members' own records, and the series may have further members that aren't given here. A pair of members is compared in the methods that have both. The methods disagree on it if two put it in opposite orders, each by more than any stated margin, and it's otherwise too close to tell if one is within that margin. Signs are counted likewise. A percentage is null where the mean size is within the margin. Agreement between methods doesn't show that they're right.", "quantities": [{"quantity": "the energy of the equation, per molecule, in eV", "methods_and_checks": ["Plane-wave PAW DFT in VASP 6.6.1, at 0 K with no vibrations. rev-vdW-DF2 relaxed the structures, and r²SCAN+rVV10, optB88-vdW and BEEF-vdW are single points on those. These calculations missed our marks against measured monolayers, as their changes of work function are off by 69 to 87%, mostly too negative, and their energies are unchecked. A second, harder search of 55 random layers found a packing over 0.1 eV lower for 3 of them, by up to 0.3 eV (16%). It moved their changes of work function, which depend strongly on the packing, by about 0.14 eV (12%) on average, and by up to 1.6 eV."], "members": [{"member": "Si–H* + R–CH=CH₂ → Si–CH₂CH₂R*", "rev-vdW-DF2": -2.88, "r²SCAN+rVV10": -2.99, "optB88-vdW": -3.51, "BEEF-vdW": -2.05}, {"member": "Si–H* + R–C≡CH → Si–CH=CHR*", "rev-vdW-DF2": -3.51, "r²SCAN+rVV10": -3.61, "optB88-vdW": -4.13, "BEEF-vdW": -3.07}], "agreement": {"margin": 0.1, "all methods": {"on_each_member's_sign": {"agree": 2, "disagree": 0}, "on_each_pair's_order": {"agree": 1, "disagree": 0}}, "r²SCAN+rVV10 against rev-vdW-DF2": {"on_each_member's_sign": {"agree": 2, "disagree": 0}, "on_each_pair's_order": {"agree": 1, "disagree": 0}, "mean_difference": -0.105, "mean_absolute_difference_as_percent_of_the_mean_size": 3.3, "mean_absolute_difference_in_changes_between_members_as_percent_of_their_mean_size": 1.6}, "optB88-vdW against rev-vdW-DF2": {"on_each_member's_sign": {"agree": 2, "disagree": 0}, "on_each_pair's_order": {"agree": 1, "disagree": 0}, "mean_difference": -0.625, "mean_absolute_difference_as_percent_of_the_mean_size": 19.6, "mean_absolute_difference_in_changes_between_members_as_percent_of_their_mean_size": 1.6}, "BEEF-vdW against rev-vdW-DF2": {"on_each_member's_sign": {"agree": 2, "disagree": 0}, "on_each_pair's_order": {"agree": 1, "disagree": 0}, "mean_difference": 0.635, "mean_absolute_difference_as_percent_of_the_mean_size": 19.9, "mean_absolute_difference_in_changes_between_members_as_percent_of_their_mean_size": 61.9}}}, {"quantity": "the change of work function, in eV", "methods_and_checks": ["Plane-wave PAW DFT in VASP 6.6.1, at 0 K with no vibrations. rev-vdW-DF2 relaxed the structures, and r²SCAN+rVV10, optB88-vdW and BEEF-vdW are single points on those. These calculations missed our marks against measured monolayers, as their changes of work function are off by 69 to 87%, mostly too negative, and their energies are unchecked. A second, harder search of 55 random layers found a packing over 0.1 eV lower for 3 of them, by up to 0.3 eV (16%). It moved their changes of work function, which depend strongly on the packing, by about 0.14 eV (12%) on average, and by up to 1.6 eV."], "members": [{"member": "Si–H* + R–CH=CH₂ → Si–CH₂CH₂R*", "rev-vdW-DF2": -0.75, "r²SCAN+rVV10": -0.75, "optB88-vdW": -0.75, "BEEF-vdW": -0.75}, {"member": "Si–H* + R–C≡CH → Si–CH=CHR*", "rev-vdW-DF2": -0.98, "r²SCAN+rVV10": -1.0, "optB88-vdW": -0.98, "BEEF-vdW": -0.98}], "agreement": {"margin": 0.3, "all methods": {"on_each_member's_sign": {"agree": 2, "disagree": 0}, "on_each_pair's_order": {"agree": 0, "disagree": 0, "too_close_to_tell": 1}}, "r²SCAN+rVV10 against rev-vdW-DF2": {"on_each_member's_sign": {"agree": 2, "disagree": 0}, "on_each_pair's_order": {"agree": 0, "disagree": 0, "too_close_to_tell": 1}, "mean_difference": -0.01, "mean_absolute_difference_as_percent_of_the_mean_size": 1.2, "mean_absolute_difference_in_changes_between_members_as_percent_of_their_mean_size": null}, "optB88-vdW against rev-vdW-DF2": {"on_each_member's_sign": {"agree": 2, "disagree": 0}, "on_each_pair's_order": {"agree": 0, "disagree": 0, "too_close_to_tell": 1}, "mean_difference": 0.0, "mean_absolute_difference_as_percent_of_the_mean_size": 0.0, "mean_absolute_difference_in_changes_between_members_as_percent_of_their_mean_size": null}, "BEEF-vdW against rev-vdW-DF2": {"on_each_member's_sign": {"agree": 2, "disagree": 0}, "on_each_pair's_order": {"agree": 0, "disagree": 0, "too_close_to_tell": 1}, "mean_difference": 0.0, "mean_absolute_difference_as_percent_of_the_mean_size": 0.0, "mean_absolute_difference_in_changes_between_members_as_percent_of_their_mean_size": null}}}]}